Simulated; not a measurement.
{"property": "structure and energy of a dislocation's core", "host": "ZnTe", "host_structure": "zinc-blende", "dislocation": "30° Shockley partial", "burgers_vector": "1/6⟨112⟩, 2.50 Å long", "line": "⟨110⟩", "glide_plane": "{111}", "form": "Te core: shuffle set, without the glide set's core column; Zn core: another bonding, which relaxed from the start 'shuffle set, without the glide set's core column'", "series": "The 30° Shockley partial by host and by form, and the dislocations of ZnTe.", "cell": "A periodic cell of 284 atoms, 8.6 Å long along the line, has two straight dislocations of opposite sign, joined by a ribbon of intrinsic stacking fault. Each lies 20 Å from the nearest other, and the cell was strained to cancel its mean stress, except along the line. The two cores are chemically unlike, and can carry opposite charges, which shifts each one's electrostatic potential.", "method": "Plane-wave PAW DFT, at 0 K, with no vibrations or spin–orbit coupling. Every run has a cutoff of 330 eV (the middle of its fade, and below the program's default for many elements), with the DFT code's larger frozen core for Te, and Gaussian smearing of 0.01 eV. r²SCAN relaxed the structures, at its own lattice. The values in HSE06 and a dielectric-dependent r²SCAN hybrid (12.7% exact exchange, which is 1/ε∞ in r²SCAN) are single points on those. Each supercell's energy follows the DFT code's search for lower electronic states, magnetic ones included. Forces are under 0.005 eV/Å on a 1×1×2 k-mesh that is shifted by a quarter step. The final energies and bands are on Γ-centred meshes, of 1×1×6 in r²SCAN, and 1×1×4 in HSE06 and the dielectric-dependent r²SCAN hybrid.", "search": "Classical potentials, fitted to other crystals of this sort or to this one, relaxed 693 starts from elasticity, some after heating. DFT relaxed 3 of their low or well-known forms. The learned potential PET-MAD then relaxed 480 random leaps from the lowest, and DFT relaxed 3 of its other forms. Only neutral, stoichiometric cells of this period were tried.", "definition": "Energies are for each Å of one dislocation, as the mean of the two. The excess is over the same atoms in the perfect crystal, and depends on this cell. The core's energy is that less the array's anisotropic elastic energy and the fault's, such that a lone dipole of width d along x has 2 E_core + 2 K ln(d/b) + γd. So it depends on the choice of b as the core's radius. The excess volume is the cell's over the crystal's for the same atoms, at the crystal's length along the line. It includes the change that would cancel the relaxation's leftover stress, by linear elasticity. Forms are compared by the core's energy, with r²SCAN's elastic and fault energies in every method.", "known_errors": "This kind of calculation missed its check against measurements. Only 4 of 11 HSE06 level depths were within a factor of 1.5 (median error 61%), and those of partials in CdTe, ZnSe and GaN, which charge each other in these cells, were 680–850% too deep. r²SCAN matched 9 of 11 imaged forms, no better than guessing, missing AlN's edge and GaN's mixed core. Two spacings in CdTe were 1% and 11% too wide. Energies and bond lengths are unchecked. For the lowest forms of 12 partials and Lomer dislocations, a cell with 1.8 times the atoms changed the core's energy by 0.005 eV/Å (2%) on average, and the array's HSE06 gap by 0.05 eV (5%). Split and metallic cores can change several times as much. In 19 random cases, twice as many leaps from another seed found a lower form twice, by up to 0.015 eV/Å (4%), and once missed the first search's, by 0.07 eV/Å (12%). In 58 tests of r²SCAN, PBEsol and RPBE on small cells, these settings gave forces within 0.5% of those at 600 eV with the default cores.", "doubts": ["Some of these results are doubtful; see the notes after them."], "excess_energy_eV_per_ang": {"r²SCAN": 0.534, "HSE06": 0.55, "dielectric-dependent r²SCAN hybrid": 0.569}, "in_r²SCAN": {"core_energy_eV_per_ang": 0.373, "elastic_energy_eV_per_ang": 0.144, "prefactor_K_eV_per_ang": 0.082, "fault_energy_mJ_per_m2": 22, "excess_volume_ang3_per_ang": 3.2, "crystal": {"lattice_ang": {"a": 6.115}, "stiffness_GPa": {"C11": 72, "C12": 39, "C44": 34}}}, "forms": {"energy_over_r²SCAN's_lowest_form_eV_per_ang": {"Zn core: glide set, unreconstructed; Te core: a bonding that the learned potential proposed": {"r²SCAN": 0.0, "HSE06": 0.0, "dielectric-dependent r²SCAN hybrid": 0.0}, "glide set, unreconstructed": {"r²SCAN": 0.004, "HSE06": 0.003, "dielectric-dependent r²SCAN hybrid": 0.003}, "Te core: shuffle set, without the glide set's core column; Zn core: another bonding, which relaxed from the start 'shuffle set, without the glide set's core column'": {"r²SCAN": 0.253, "HSE06": 0.278, "dielectric-dependent r²SCAN hybrid": 0.28}}, "agreement": "No method puts another form more than 0.005 eV/Å below r²SCAN's lowest.", "starts_that_gave_no_form_of_their_own": {"glide set, with its core atoms paired along the line": "It became like the form: glide set, unreconstructed."}}, "Kohn_Sham_levels": {"about": "In eV above the perfect crystal's valence edge, as the potential at the atoms farthest from the cores places it, and at the mesh's k-points. They include the shifts from the array's strain and its fault. Where has_gap is false, bands overlap or are partly filled. bands has up to four filled and four empty ones that reach into the gap (in a magnetic cell each is one spin's), each as its lowest and highest level, its filling, and at its end nearest mid-gap its shares within 2.3 bonds of the Te core and the Zn core (where an even spread gives 0.12).", "r²SCAN": {"crystal's_gap": 1.8, "highest_filled_level": 0.29, "lowest_empty_level": 0.34, "has_gap": true, "sum_of_the_moments'_sizes_muB": 1.81}, "HSE06": {"crystal's_gap": 2.24, "highest_filled_level": 0.4, "lowest_empty_level": 0.52, "has_gap": true, "sum_of_the_moments'_sizes_muB": 1.91, "bands": [[0.09, 0.24, 1.0, 0.58, 0.02], [0.18, 0.34, 1.0, 0.87, 0.0], [0.29, 1.0, 0.64, 0.01], [0.36, 0.4, 1.0, 0.84, 0.0], [0.52, 0.54, 0.0, 0.75, 0.01], [0.56, 0.63, 0.0, 0.87, 0.0], [1.66, 1.96, 0.0, 0.0, 0.83], [1.66, 1.96, 0.0, 0.0, 0.83]]}, "dielectric-dependent r²SCAN hybrid": {"crystal's_gap": 2.5, "highest_filled_level": 0.38, "lowest_empty_level": 0.71, "has_gap": true, "sum_of_the_moments'_sizes_muB": 1.93}}, "structure_in_r²SCAN": {"about": "z is along the line, and y normal to {111}. The atoms nearest to a core are given as element, x, y and z in Å from its middle, and Löwdin charge in e (less the cell's mean). Atoms count as bonded within 1.2 times the crystal's bond, and like ones that share no unlike neighbour within 1.22 times their covalent radii's sum and 1.4 bonds (1.5 if both lack a neighbour). A core is named after the element of most of its oddly bonded atoms.", "cell_ang": [[23.03, -21.12, 1.11], [21.74, 21.12, -1.28], [0.0, 0.0, 8.65]], "Te core": {"period_ang": 4.32, "in_8.65_ang_of_line": {"rings_of_3_4_5_or_7_atoms": {}, "atoms_without_their_four_usual_neighbours": {"Te bonded to 3 Zn": 6}}, "shortest_and_longest_bonds_ang": {"Zn–Te": [2.59, 2.73]}, "least_and_greatest_bond_angle_deg": [100, 119], "least_and_greatest_Voronoi_volume_percent_over_the_crystal's": [-3.6, 22.7], "atoms": ["Te -1.86 -0.96 6.66 -0.94", "Te -1.86 -0.96 2.33 -0.94", "Te 2.12 -0.96 1.08 -0.92", "Te 2.12 -0.96 5.40 -0.92", "Te 0.12 2.33 1.71 -0.91", "Te 0.12 2.33 6.03 -0.91", "Zn -3.18 -0.28 4.48 1.04", "Zn -3.19 -0.29 0.15 1.04", "Zn -1.01 3.25 8.21 1.05", "Zn -1.01 3.26 3.88 1.05", "Zn 3.43 -0.25 7.59 1.04", "Zn 3.43 -0.25 3.26 1.04", "Zn -1.76 -3.55 6.88 1.04", "Zn -1.76 -3.55 2.56 1.04", "Zn 2.06 -3.56 5.12 1.04", "Zn 2.07 -3.56 0.80 1.04", "Zn 2.51 3.31 1.48 1.05", "Zn 2.51 3.31 5.80 1.05", "Te -3.50 2.39 4.14 -1.05", "Te -3.51 2.39 8.46 -1.05", "Te 3.75 2.42 3.61 -1.05", "Te 3.75 2.42 7.93 -1.05", "Te -0.46 -4.48 4.77 -1.04", "Te -0.46 -4.48 0.44 -1.04"]}, "Zn core": {"period_ang": 8.65, "in_8.65_ang_of_line": {"rings_of_3_4_5_or_7_atoms": {"3": 1, "5": 5, "7": 1}, "atoms_without_their_four_usual_neighbours": {"Zn bonded to 3 Te": 3, "Zn bonded to 3 Te and 2 Zn": 3}}, "shortest_and_longest_bonds_ang": {"Zn–Te": [2.55, 2.9], "Zn–Zn": [2.78, 2.88]}, "least_and_greatest_bond_angle_deg": [58, 159], "least_and_greatest_Voronoi_volume_percent_over_the_crystal's": [-3.3, 30.2], "atoms": ["Zn 1.24 0.81 0.15 0.78", "Zn -0.24 -1.59 0.53 0.81", "Zn -1.57 0.84 0.77 0.80", "Zn 2.50 1.28 4.28 0.99", "Zn -0.12 -2.92 4.86 1.00", "Zn -2.77 1.29 5.24 0.99", "Te 3.06 0.28 6.60 -1.05", "Te 3.20 0.24 2.04 -1.06", "Te 0.98 -3.08 2.55 -1.05", "Te 0.99 -3.10 7.15 -1.05", "Te -3.32 0.25 2.94 -1.05", "Te -3.45 0.23 7.47 -1.07", "Te 1.69 3.52 8.23 -1.03", "Te -2.48 -3.15 0.73 -1.05", "Te -1.96 3.57 1.28 -1.04", "Te 1.75 3.74 3.87 -1.06", "Zn 3.47 -2.34 6.69 1.05", "Zn 3.51 -2.37 2.43 1.05", "Te -2.65 -3.31 5.05 -1.06", "Te -2.02 3.75 5.61 -1.06", "Zn -3.78 -2.36 2.88 1.05", "Zn -3.79 -2.39 7.27 1.05", "Zn 0.54 4.57 6.04 1.04", "Zn 0.45 4.64 1.58 1.04"]}}, "notes_on_the_results": {"doubts": ["In r²SCAN this cell has little or no gap, so its energy and structure may depend on the few k-points along the line, and a hybrid's gap or moments there can be false."]}, "run_times": ["r²SCAN relaxations of a clean dipole's atoms and cell, in the DFT code, 3 runs (284 to 288 atoms): 43 to 256 s each on one H200.", "r²SCAN single point of a clean dipole, with a search for lower electronic states, in the DFT code (284 atoms): 111 s on one H200.", "HSE06 single point of a clean dipole, with a search for lower electronic states, in the DFT code (284 atoms): 135 s on one H200.", "dielectric-dependent r²SCAN hybrid single point of a clean dipole, with a search for lower electronic states, in the DFT code (284 atoms): 240 s on one H200.", "r²SCAN relaxations of the stacking fault alone, in the DFT code (12 atoms): 91 s on 8 vCPUs (AMD EPYC).", "a search for other forms of the cores, with the learned potential PET-MAD, 3 runs (284 to 288 atoms): 324 to 595 s each on 16 vCPUs (AMD EPYC).", "r²SCAN single point of the perfect supercell, with a search for lower electronic states, in the DFT code (288 atoms): 27 s on one H200.", "HSE06 single point of the perfect supercell, with a search for lower electronic states, in the DFT code (288 atoms): 41 s on one H200.", "dielectric-dependent r²SCAN hybrid single point of the perfect supercell, with a search for lower electronic states, in the DFT code (288 atoms): 61 s on one H200.", "r²SCAN relaxations of a clean dipole's atoms and cell, in the DFT code (288 atoms): 53 s on one H100."]}